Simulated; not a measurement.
{"formula": "Sr2Si2Se5", "space_group": "P2_1/c", "property": "band gap", "method": {"name": "HSE06, without phonons or spin–orbit coupling, but for the values that name the coupling", "program": "dft", "known_error": "In our tests on 150 semiconductors to which it gave 1 to 4 eV, HSE06 missed the measured gap by 0.3 eV on average, and was up to about 1 eV too narrow in ionic ones."}, "notes": ["HSE06's band edges were sought on its k-mesh, at points where the ground state's bands lie at or near their edges, and where its own levels pointed to a narrower gap. So a place that symmetry doesn't fix is usually taken from those bands, and is only rough.", "Coordinates of k are in the reciprocal axes of the conventional cell."], "structure": {"cell": {"a": 8.367, "b": 12.18, "c": 12.033, "beta": 130.97}, "sites": [["Sr", "4e", 0.0165, 0.1614, 0.4681], ["Sr", "4e", 0.4546, 0.6987, 0.521], ["Si", "4e", 0.161, 0.0507, 0.1583], ["Si", "4e", 0.49, 0.0174, 0.6911], ["Se", "4e", 0.0735, 0.2001, 0.2193], ["Se", "4e", 0.0937, 0.0845, 0.9386], ["Se", "4e", 0.2602, 0.5557, 0.9646], ["Se", "4e", 0.3311, 0.5086, 0.2872], ["Se", "4e", 0.4732, 0.7055, 0.7935]], "relaxed_in": "r²SCAN+rVV10", "starting_structure": "a guess, made by putting other elements into another crystal's structure, and relaxing or resizing it with learned potentials"}, "values": {"band_gap_eV": 2.85, "gap_type": "indirect", "valence_top_at": "zone-boundary point k = (0.5, 0, 0)", "conduction_bottom_at": "near k = (0.33, 0, −0.33)", "least_direct_gap_eV": 3.01, "least_direct_gap_at": "near k = (0.4, 0, −0.11)", "band_gap_with_spin_orbit_eV": 2.83}, "ground_state": {"method": "r²SCAN+rVV10", "program": "dft", "energy_above_hull_meV_per_atom": 0, "band_gap_eV": 2.35, "magnetic_order": "none"}, "notes_on_the_results": {"notes": ["The gap with spin–orbit coupling is HSE06's, less the 0.02 eV that the coupling takes from the gap in r²SCAN on this structure."]}, "run_times": {"this_property": ["HSE06 single point with band energies (36 atoms, 8 k-points, bands at 7 k-points): 58 s on 32 vCPUs (AMD EPYC).", "r²SCAN single point (36 atoms, 12 k-points): 27 s on 4 vCPUs (AMD EPYC).", "r²SCAN single point (36 atoms, 54 k-points): 24 s on 16 vCPUs (AMD EPYC).", "r²SCAN single point with band energies, 3 runs (36 atoms, 12 k-points): from 17 s (bands at 15 k-points) to 50 s (bands at 55 k-points) on 16 vCPUs (AMD EPYC), summing to 1.9 min.", "r²SCAN+SOC single point with band energies (36 atoms, 12 k-points, with a search for the band edges over many further k-points): 71 s on 16 vCPUs (AMD EPYC).", "Together these used 88 vCPU-minutes.", "Of these, the runs added for a study of the band edges with spin–orbit coupling (methods run: r²SCAN, r²SCAN+SOC) used 57 vCPU-minutes.", "A calculation may also rest on runs that weren't added for it."]}}